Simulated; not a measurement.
{"series": "The size of O on a site of N in crystals with a gap, at the charge -1", "what_changes": "the host", "about": "These values are gathered from the members' own records, and the series may have further members that aren't given here. A pair of members is compared in the methods that have both. The methods disagree on it if two put it in opposite orders, each by more than any stated margin, and it's otherwise too close to tell if one is within that margin. Signs are counted likewise. A percentage is null where the mean size is within the margin. Agreement between methods doesn't show that they're right.", "quantities": [{"quantity": "the relaxation volume with the Fermi level tied to the valence band's edge, in Å³", "methods_and_checks": ["Plane-wave PAW DFT, from supercells' stresses, with each method on its own lattice. Against measurements, and as a share of their mean size, HSE06 missed the volumes of 12 dopants in Si, Ge, GaAs and diamond by 20% on average, the pressure shifts of 16 levels in Si, Ge, GaAs and InP by 19%, and the traceless dipoles of 6 defects in Si and diamond by 26%, with every clear sign right. Most of those levels' shifts are largely the band's own. No other host was checked, and so no oxide or nitride."], "members": [{"member": "orthorhombic Si2N2O", "HSE06": 1.4, "DD-r²SCAN": 1.6, "r²SCAN": 2.4}, {"member": "wurtzite AlN", "HSE06": 5.2, "DD-r²SCAN": 5.1, "r²SCAN": 5.1}, {"member": "zinc-blende BN", "HSE06": 4.6, "DD-r²SCAN": 4.7, "r²SCAN": 4.7}, {"member": "β-Si3N4", "note": "The search had doubts of its own about this state, such as a rearranged host or a poor fit to a point charge.", "HSE06": 1.8, "DD-r²SCAN": 1.7, "r²SCAN": 1.9}], "agreement": {"margin": 0.7, "all methods": {"on_each_member's_sign": {"agree": 4, "disagree": 0}, "on_each_pair's_order": {"agree": 4, "disagree": 0, "too_close_to_tell": 2}}, "DD-r²SCAN against HSE06": {"on_each_member's_sign": {"agree": 4, "disagree": 0}, "on_each_pair's_order": {"agree": 4, "disagree": 0, "too_close_to_tell": 2}, "mean_difference": 0.025, "mean_absolute_difference_as_percent_of_the_mean_size": 3.8, "mean_absolute_difference_in_changes_between_members_as_percent_of_their_mean_size": 7.7}, "r²SCAN against HSE06": {"on_each_member's_sign": {"agree": 4, "disagree": 0}, "on_each_pair's_order": {"agree": 4, "disagree": 0, "too_close_to_tell": 2}, "mean_difference": 0.275, "mean_absolute_difference_as_percent_of_the_mean_size": 10.0, "mean_absolute_difference_in_changes_between_members_as_percent_of_their_mean_size": 23.2}}}]}